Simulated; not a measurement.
{"material": "P4₂/mnm RuO₂(110) on Pnma CaSc₂O₄(001)", "family": "metals on semiconductors and insulators", "design": {"substrate": "CaSc2O4", "film": "RuO2", "fit": 1}, "method": "One abrupt interface between two stoichiometric slabs in vacuum, at 0 K, with the film strained to the substrate. Indices are on the axes of each space group's standard setting. Each crystal was relaxed beforehand in r²SCAN+rVV10 in VASP. The learned potential PET-MAD ranked its faces and endings, and with D3 chose the arrangement, and but for magnetic metals and some other magnets set the film's thinning and inner displacements and each slab's far face, which DFT holds as they are. r²SCAN+rVV10 in our DFT code (PAW, 480 eV, dipole correction) relaxed up to 6 Å on each side of the interface, and the same atoms of each slab alone, for up to three pairs of endings. The values are those of the pair with the highest work of separation less the cost of its two cuts, which is the potential's less what the bare slabs gain in DFT. Band edges are those of the unstrained bulk crystals in HSE06, plus any spin–orbit shift from r²SCAN in VASP, lined up by the atoms' potentials in each slab's middle, and followed to the interface along any field there.", "check_against_measurements": {"summary": "The barriers were compared with published measurements on 249 pairs, whatever face was measured and with a pair's two barriers related by its measured gap, and were 0.45 eV off for electrons and 0.53 for holes (root mean square), with the largest misses on wide gaps. Their differences between two substrates under one metal beat predicting none, though for electrons only narrowly without the gaps of over 5 eV, but those between two metals on one substrate didn't: they were 0.44 eV off against 0.38, though 70% of those measured at 0.2 eV or more had the right sign. The works were compared with those of 62 pairs, mostly from liquid drops on ceramics or glass and then raised by 28% (the median by which the solid metals' calculated surface energies exceed their liquids' measured surface tensions), and were 0.76 J/m² too high on average, most of all on nitrides, SiC and diamond, and their differences were worse than predicting none (1.04 against 0.54 J/m²). The dipole is unchecked. Where two metals' barriers were calculated to differ by 0.65 eV or more, the measured difference was typically a third of that, so a ranking of metals is the calculation's, and may not hold in real contacts. The 25 electron barriers that were calculated at 0.6 eV or less, with 1.5 eV or more for holes, were 0.5 eV too low on average. About a fifth of the library was added after this comparison: most of its magnets, ordered alloys and semimetals, every crystal of over 24 atoms, and those with Pr, Nd or a noble gas. Eleven electron barriers with those metals, seven of them Cr's, were then 0.77 eV off, or 0.43 without Cr on BN, which was 2.2 eV too low. Three more were stopped unfinished.", "properties": {"electron barrier": {"bar": "missed, with an error in a change of substrate of 0.63 eV, against a bar of 0.40 and 1.31 for predicting no change", "least_change_taken_as_resolved": "0.65 eV"}, "hole barrier": {"bar": "missed, with an error in a change of substrate of 0.80 eV, against a bar of 0.40 and 1.71 for predicting no change", "least_change_taken_as_resolved": "0.8 eV"}}, "failed": {"a barrier's change between two metals on one substrate": "an error of 0.44 eV, against a bar of 0.40 and 0.38 for predicting no change", "work of separation": "an error in a change of 1.04 J/m², against a bar of 0.45 and 0.54 for predicting no change"}}, "known_limit": "Against measurements of liquid metals on crystals with a gap, this method's works of separation did worse than predicting no change. They are those of ideal, clean faces, and can be many times the measured ones, above all on diamond, SiC and nitrides.", "warnings": ["Only those faces of CaSc₂O₄ that have small cells were tried, so it may have one of lower energy.", "Nothing tests how far the two crystals would react in time, or whether this interface could be grown. Other faces, endings or oxygen contents can give very different values."], "substrate": {"formula": "CaSc2O4", "space_group": "Pnma", "lattice_lengths_A": [9.422, 3.139, 11.103], "face": "(001)", "cells_in_the_ending": 1, "outer_planes_before_relaxing": "O, CaO at 0.6 Å, Sc₂ at 1.2 Å, O at 1.6 Å", "on_the_relaxed_bare_face": "each element's outermost atom lies at a depth of 0.0 Å for O, 0.8 Å for Ca and 0.9 Å for Sc", "hse06_gap_eV": 5.2, "r2scan_rvv10_gap_without_spin_orbit_coupling_eV": 3.99, "spin_orbit_coupling_included": false, "bare_ionisation_energy_eV": 6.77, "bare_electron_affinity_eV": 1.58}, "film": {"formula": "RuO2", "space_group": "P4_2/mnm", "lattice_lengths_A": [4.469, 4.469, 3.11], "face": "(110)", "cells_in_the_ending": 1, "outer_planes_before_relaxing": "O, Ru₂O₂ at 1.2 Å, O at 2.5 Å", "on_the_relaxed_bare_face": "each element's outermost atom lies at a depth of 0.0 Å for O and 1.1 Å for Ru", "note": "The lattice lengths are the unstrained crystal's, and the bare levels the strained film's.", "bare_work_function_eV": 5.46}, "fit": "3 cells of RuO₂(110) on 2 of CaSc₂O₄(001), with [1-10] along [010], in 59.2 Å² and 184 atoms; the film is strained by +1.0% and −0.6% in the plane and −0.1% along its normal", "values": {"electron_barrier_eV": 3.47, "hole_barrier_eV": 1.73, "work_of_separation_J_per_m2": 0.98, "shortest_distance_across_A": 2.04, "interface_dipole_eV": 0.42}, "standard_errors": {}, "definitions": {"electron_barrier_eV": "The substrate's conduction edge less the Fermi level.", "hole_barrier_eV": "The Fermi level less the substrate's valence edge.", "work_of_separation_J_per_m2": "The energy to part the interface into two relaxed slabs, with the film still strained.", "shortest_distance_across_A": "The shortest distance between an atom of the substrate and one of the film.", "interface_dipole_eV": "How far joining raises the film's levels against the substrate's, from where a common vacuum level puts them."}, "search": ["the learned potential PET-MAD, with D3's dispersion, relaxed 32 placings, and has a work of separation of 1.09 J/m² for this one", "CaSc₂O₄ ends, before relaxing and in one cell of its face, in O, CaO at 0.6 Å, Sc₂ at 1.2 Å, O at 1.6 Å", "RuO₂ ends, before relaxing and in one cell of its face, in O, Ru₂O₂ at 1.2 Å, O at 2.5 Å"], "other_endings": [], "bonding": "shortest distance across 2.04 Å (Ru–O, the film's atom first); contacts within 1.17 times their covalent radii and 0.7 Å of both atoms' shortest: Ru–O 1.7 per nm² at 2.04 Å, O–Sc 3.4 per nm² at 2.21–2.30 Å, O–Ca 3.4 per nm² at 2.27–2.57 Å, Ru–Sc 1.7 per nm² at 3.63 Å", "structure": {"cell_A": [[6.279, 0.0, 0.0], [0.0, 9.422, 0.0], [0.0, 0.0, 48.0]], "symbols": "O O Ca Sc Sc O O O O Sc Sc Ca O O O O Ca Sc Sc O O O O Sc Sc Ca O O O O Ca Sc Sc O O O O Sc Sc Ca O O O O Ca Sc Sc O O O O Sc Sc Ca O O O O Ca Sc Sc O O O O Sc Sc Ca O O O O Ca Sc Sc O O O O Sc Sc Ca O O O O Ca Sc Sc O O O O Sc Sc Ca O O O O Ca Sc Sc O O O O Sc Sc Ca O O O Ru Ru O O O O Ru Ru O O O O Ru Ru O O O O Ru Ru O O O O Ru Ru O O O O Ru Ru O O O O Ru Ru O O O O Ru Ru O O O O Ru Ru O O O O Ru Ru O O O O Ru Ru O O O O Ru Ru O O O", "substrate_atoms": 112, "positions_from_the_learned_potential_A": [[2.36, 0.22, 6.98], [0.79, 6.76, 7.56], [2.36, 2.31, 7.74], [2.36, 5.64, 8.04], [0.79, 8.82, 7.89], [0.79, 4.05, 8.09], [0.79, 1.34, 9.09], [2.36, 8.34, 9.51], [2.36, 5.46, 10.03], [2.36, 0.75, 10.43], [0.79, 4.04, 10.44], [0.78, 7.19, 10.83], [2.36, 2.82, 11.12], [0.79, 0.24, 11.65], [0.78, 4.91, 12.33], [2.35, 7.46, 12.82], [0.78, 2.41, 13.03], [0.78, 8.75, 13.49], [2.35, 5.46, 13.54], [2.35, 0.75, 13.89], [2.35, 3.54, 14.47], [0.78, 5.88, 14.99], [0.78, 8.67, 15.58], [0.78, 3.96, 15.92], [2.35, 0.67, 15.98], [2.35, 7.01, 16.43], [0.78, 1.96, 16.65], [2.35, 4.51, 17.13], [2.35, 9.23, 17.89], [0.78, 6.67, 18.37], [2.35, 2.3, 18.58], [2.35, 5.38, 19.04], [0.78, 8.67, 19.1], [0.78, 3.96, 19.44], [0.78, 1.17, 20.02], [2.35, 8.25, 20.55], [2.35, 5.47, 21.13], [2.35, 0.75, 21.47], [0.78, 4.04, 21.53], [0.78, 7.12, 21.98], [2.35, 2.75, 22.2], [0.78, 0.2, 22.68], [0.78, 4.96, 23.36], [2.34, 7.51, 23.85], [0.78, 2.44, 24.31], [0.77, 8.76, 24.59], [2.36, 5.49, 24.57], [2.4, 0.73, 24.95], [2.41, 3.64, 25.48], [0.87, 5.93, 26.01], [0.83, 8.72, 26.74], [0.85, 4.08, 27.16], [2.32, 0.81, 26.94], [2.29, 6.97, 27.44], [0.78, 2.09, 26.98], [2.64, 4.59, 28.29], [5.5, 0.22, 6.98], [3.93, 6.76, 7.56], [5.5, 2.31, 7.74], [5.5, 5.64, 8.04], [3.93, 8.82, 7.89], [3.93, 4.05, 8.09], [3.93, 1.34, 9.09], [5.49, 8.34, 9.51], [5.5, 5.46, 10.03], [5.5, 0.75, 10.43], [3.93, 4.04, 10.44], [3.92, 7.19, 10.83], [5.49, 2.82, 11.12], [3.93, 0.24, 11.65], [3.92, 4.91, 12.33], [5.49, 7.46, 12.82], [3.92, 2.41, 13.03], [3.92, 8.75, 13.49], [5.49, 5.46, 13.54], [5.49, 0.75, 13.89], [5.49, 3.54, 14.47], [3.92, 5.88, 14.99], [3.92, 8.67, 15.58], [3.92, 3.96, 15.92], [5.49, 0.67, 15.98], [5.49, 7.01, 16.43], [3.92, 1.96, 16.65], [5.49, 4.51, 17.13], [5.49, 9.23, 17.89], [3.92, 6.67, 18.37], [5.49, 2.3, 18.58], [5.49, 5.38, 19.04], [3.92, 8.67, 19.1], [3.92, 3.96, 19.44], [3.92, 1.17, 20.02], [5.49, 8.25, 20.55], [5.49, 5.47, 21.13], [5.49, 0.75, 21.47], [3.92, 4.04, 21.53], [3.92, 7.12, 21.98], [5.49, 2.75, 22.2], [3.92, 0.2, 22.68], [3.93, 4.99, 23.33], [5.51, 7.49, 23.91], [3.93, 2.38, 24.09], [3.93, 8.72, 24.62], [5.48, 5.44, 24.57], [5.45, 0.69, 25.02], [5.42, 3.59, 25.37], [3.87, 6.02, 25.92], [3.87, 8.69, 26.9], [3.96, 3.92, 26.9], [5.52, 0.82, 27.13], [5.48, 7.02, 27.26], [3.9, 1.94, 27.53], [5.42, 4.87, 27.74], [3.33, 7.23, 41.02], [0.19, 7.23, 39.76], [3.33, 8.8, 39.93], [5.28, 8.8, 39.9], [1.38, 8.8, 39.9], [3.33, 7.23, 38.65], [0.19, 7.23, 37.89], [3.33, 7.23, 36.71], [0.19, 8.8, 36.69], [2.12, 8.8, 36.7], [4.54, 8.8, 36.7], [0.19, 7.23, 35.48], [3.34, 7.23, 34.77], [0.19, 7.23, 33.54], [3.34, 8.81, 33.56], [5.27, 8.81, 33.56], [1.4, 8.8, 33.54], [3.35, 7.24, 32.39], [0.17, 7.25, 31.61], [3.34, 7.27, 30.54], [0.22, 8.79, 30.36], [2.15, 8.85, 30.35], [4.55, 8.8, 30.33], [0.39, 7.19, 29.16], [3.33, 0.95, 41.02], [0.19, 0.95, 39.76], [3.33, 2.52, 39.93], [5.28, 2.52, 39.9], [1.38, 2.52, 39.9], [3.33, 0.95, 38.65], [0.19, 0.95, 37.89], [3.33, 0.95, 36.71], [0.19, 2.52, 36.69], [2.12, 2.52, 36.7], [4.54, 2.52, 36.7], [0.19, 0.95, 35.48], [3.34, 0.95, 34.77], [0.19, 0.95, 33.54], [3.34, 2.54, 33.52], [5.26, 2.52, 33.55], [1.4, 2.52, 33.53], [3.35, 0.96, 32.31], [0.16, 0.94, 31.6], [3.36, 1.01, 30.43], [0.15, 2.5, 30.38], [2.12, 2.5, 30.33], [4.5, 2.6, 30.29], [0.07, 0.9, 29.17], [3.33, 4.09, 41.02], [0.19, 4.09, 39.76], [3.33, 5.66, 39.93], [5.28, 5.66, 39.9], [1.38, 5.66, 39.9], [3.33, 4.09, 38.65], [0.19, 4.09, 37.89], [3.33, 4.09, 36.71], [0.19, 5.66, 36.69], [2.12, 5.66, 36.7], [4.54, 5.66, 36.7], [0.19, 4.09, 35.48], [3.34, 4.09, 34.77], [0.19, 4.08, 33.55], [3.33, 5.64, 33.54], [5.27, 5.66, 33.55], [1.4, 5.66, 33.54], [3.36, 4.09, 32.27], [0.15, 4.07, 31.64], [3.24, 4.17, 30.27], [0.19, 5.65, 30.43], [2.1, 5.73, 30.53], [4.51, 5.71, 30.32], [0.36, 4.06, 29.33]], "relaxed_positions_A": [[2.36, 0.22, 6.98], [0.79, 6.76, 7.56], [2.36, 2.31, 7.74], [2.36, 5.64, 8.04], [0.79, 8.82, 7.89], [0.79, 4.05, 8.09], [0.79, 1.34, 9.09], [2.36, 8.34, 9.51], [2.36, 5.46, 10.03], [2.36, 0.75, 10.43], [0.79, 4.04, 10.44], [0.78, 7.19, 10.83], [2.36, 2.82, 11.12], [0.79, 0.24, 11.65], [0.78, 4.91, 12.33], [2.35, 7.46, 12.82], [0.78, 2.41, 13.03], [0.78, 8.75, 13.49], [2.35, 5.46, 13.54], [2.35, 0.75, 13.89], [2.35, 3.54, 14.47], [0.78, 5.88, 14.99], [0.78, 8.67, 15.58], [0.78, 3.96, 15.92], [2.35, 0.67, 15.98], [2.35, 7.01, 16.43], [0.78, 1.96, 16.65], [2.35, 4.51, 17.13], [2.35, 9.23, 17.89], [0.78, 6.67, 18.37], [2.35, 2.3, 18.58], [2.35, 5.38, 19.04], [0.78, 8.67, 19.1], [0.78, 3.96, 19.44], [0.78, 1.17, 20.02], [2.35, 8.25, 20.55], [2.35, 5.47, 21.13], [2.35, 0.75, 21.47], [0.78, 4.04, 21.53], [0.78, 7.12, 21.98], [2.35, 2.75, 22.2], [0.78, 0.2, 22.68], [0.78, 4.95, 23.39], [2.34, 7.5, 23.9], [0.78, 2.44, 24.27], [0.77, 8.77, 24.57], [2.37, 5.48, 24.58], [2.39, 0.74, 24.96], [2.41, 3.62, 25.51], [0.85, 5.91, 26.04], [0.81, 8.72, 26.75], [0.86, 4.04, 27.12], [2.32, 0.79, 26.94], [2.27, 6.98, 27.43], [0.79, 2.07, 27.0], [2.65, 4.58, 28.33], [5.5, 0.22, 6.98], [3.93, 6.76, 7.56], [5.5, 2.31, 7.74], [5.5, 5.64, 8.04], [3.93, 8.82, 7.89], [3.93, 4.05, 8.09], [3.93, 1.34, 9.09], [5.49, 8.34, 9.51], [5.5, 5.46, 10.03], [5.5, 0.75, 10.43], [3.93, 4.04, 10.44], [3.92, 7.19, 10.83], [5.49, 2.82, 11.12], [3.93, 0.24, 11.65], [3.92, 4.91, 12.33], [5.49, 7.46, 12.82], [3.92, 2.41, 13.03], [3.92, 8.75, 13.49], [5.49, 5.46, 13.54], [5.49, 0.75, 13.89], [5.49, 3.54, 14.47], [3.92, 5.88, 14.99], [3.92, 8.67, 15.58], [3.92, 3.96, 15.92], [5.49, 0.67, 15.98], [5.49, 7.01, 16.43], [3.92, 1.96, 16.65], [5.49, 4.51, 17.13], [5.49, 9.23, 17.89], [3.92, 6.67, 18.37], [5.49, 2.3, 18.58], [5.49, 5.38, 19.04], [3.92, 8.67, 19.1], [3.92, 3.96, 19.44], [3.92, 1.17, 20.02], [5.49, 8.25, 20.55], [5.49, 5.47, 21.13], [5.49, 0.75, 21.47], [3.92, 4.04, 21.53], [3.92, 7.12, 21.98], [5.49, 2.75, 22.2], [3.92, 0.2, 22.68], [3.93, 4.98, 23.36], [5.5, 7.49, 23.96], [3.93, 2.38, 24.07], [3.93, 8.74, 24.6], [5.49, 5.44, 24.58], [5.45, 0.71, 25.03], [5.43, 3.58, 25.42], [3.87, 5.96, 25.98], [3.87, 8.68, 26.89], [3.96, 3.89, 26.9], [5.52, 0.8, 27.13], [5.47, 7.0, 27.27], [3.88, 1.91, 27.62], [5.44, 4.83, 27.8], [3.33, 7.3, 41.02], [0.19, 7.3, 39.76], [3.33, 8.87, 39.93], [5.28, 8.87, 39.89], [1.38, 8.87, 39.9], [3.34, 7.3, 38.65], [0.2, 7.3, 37.89], [3.34, 7.3, 36.71], [0.2, 8.87, 36.68], [2.13, 8.87, 36.7], [4.54, 8.87, 36.7], [0.2, 7.3, 35.47], [3.34, 7.3, 34.76], [0.2, 7.3, 33.55], [3.35, 8.88, 33.55], [5.27, 8.88, 33.54], [1.42, 8.87, 33.54], [3.35, 7.3, 32.4], [0.17, 7.33, 31.63], [3.33, 7.37, 30.55], [0.18, 8.87, 30.37], [2.12, 8.94, 30.34], [4.54, 8.91, 30.33], [0.4, 7.25, 29.18], [3.33, 1.02, 41.02], [0.19, 1.02, 39.76], [3.33, 2.59, 39.93], [5.28, 2.59, 39.89], [1.38, 2.59, 39.9], [3.34, 1.02, 38.65], [0.2, 1.02, 37.89], [3.34, 1.02, 36.71], [0.2, 2.59, 36.68], [2.13, 2.59, 36.7], [4.54, 2.59, 36.7], [0.2, 1.02, 35.47], [3.34, 1.02, 34.76], [0.21, 1.02, 33.54], [3.34, 2.61, 33.51], [5.27, 2.58, 33.54], [1.42, 2.59, 33.53], [3.34, 1.03, 32.3], [0.19, 1.03, 31.61], [3.34, 1.11, 30.42], [0.14, 2.58, 30.37], [2.11, 2.61, 30.34], [4.49, 2.69, 30.28], [0.08, 0.98, 29.17], [3.33, 4.16, 41.02], [0.19, 4.16, 39.76], [3.33, 5.73, 39.93], [5.28, 5.73, 39.89], [1.38, 5.73, 39.9], [3.34, 4.16, 38.65], [0.2, 4.16, 37.89], [3.34, 4.16, 36.71], [0.2, 5.73, 36.68], [2.13, 5.73, 36.7], [4.54, 5.73, 36.7], [0.2, 4.16, 35.47], [3.34, 4.16, 34.76], [0.19, 4.15, 33.55], [3.33, 5.71, 33.53], [5.26, 5.73, 33.55], [1.41, 5.72, 33.53], [3.37, 4.17, 32.25], [0.15, 4.15, 31.65], [3.25, 4.25, 30.26], [0.19, 5.74, 30.45], [2.11, 5.81, 30.53], [4.51, 5.8, 30.31], [0.32, 4.15, 29.36]], "largest_force_eV_per_A": 0.065}, "run_times": ["structure search with the learned potential PET-MAD and D3 (184 atoms): 460 s on 16 vCPUs (AMD EPYC).", "r²SCAN+rVV10 potentials and edges of a bulk crystal in our DFT code (28 atoms): 17 s on 16 vCPUs (Intel Xeon).", "HSE06 band edges of a bulk crystal in our DFT code (28 atoms): 17 s on 60 vCPUs (AMD EPYC).", "r²SCAN+rVV10 relaxation of a slab in our DFT code, 3 runs (72 to 184 atoms): 94 to 824 s each on 16 vCPUs (AMD EPYC, Intel Xeon).", "r²SCAN+rVV10 single point of a slab in our DFT code (184 atoms): 396 s on 60 vCPUs (Intel Xeon).", "r²SCAN+rVV10 single point of a slab in our DFT code, 2 runs (72 to 112 atoms): 70 to 118 s each on 16 vCPUs (AMD EPYC)."]}